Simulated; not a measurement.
{"title": "Electromigration barriers: the Al vacancy in Al3Ti", "crystal": {"formula": "Al3Ti", "structure": "D022", "space group": "I4/mmm (139)", "r²SCAN conventional cell's edges in Å, and its angles": [3.825, 3.825, 8.561, 90.0, 90.0, 90.0]}, "method": "Plane-wave PAW DFT in our DFT code, in a periodic cell of 108 sites, at the perfect crystal's lattice at 0 K, with no spin–orbit coupling or zero-point energy. The learned potential PET-MAD proposed the starting structures, and gives none of the values. Structures and vibrations are r²SCAN's, without spin, with 0.25 eV of Gaussian smearing and k-points about 0.24 Å⁻¹ apart. Energies are single points on an interpolated mesh that is three times as fine, extrapolated from 0.15 eV of smearing to none, each with a search for lower electronic and magnetic states at 0.39 Å⁻¹. PBEsol and RPBE take those structures, scaled to their own volumes of the crystal. The smooth cutoff's middle is 360 eV in r²SCAN and 360 eV in the others. Each energy is corrected to zero pressure, by r²SCAN's stress and bulk modulus. The vibrations of form 2 were run separately, in 3 minutes on an H100, and aren't among its listed runs.", "lab_check": "This method missed its lab check. The main method differed from the measured values of 12 energies of vacancies' formation and migration by 12% on average; 5 elements' activation energies of self-diffusion by 3% on average; 5 elements' diffusion coefficients at high temperatures by a factor of 6.9 on average (all too low); 7 tracers' activation energies in compounds by 27% on average (5 too high); and 4 tracers' diffusion coefficients in compounds by a factor of 110 on average (all too low). Those are in Al, Co, Cu, Mo, MoSi2, Ni2Si, Ni3Al, NiAl, TiAl and W, and we found no firm value for Ru, Rh or Ir. Only the compounds' tracers were outside our limits. Compounds were taken as exactly stoichiometric, though a slight excess of one element can move their energies by more than these misses.", "our_tests": "In r²SCAN, in five or six crystals of high symmetry, cells of over twice the size moved 24 single defects' formation energies by 2% on average (0.13 eV at most), and 10 vacancies' barriers by 2% (0.08 eV). One of those cells' 9 searches for an interstitial missed its lowest form, by 0.2 eV. Denser k-points moved such energies by under 1% on average, and prefactors by up to threefold. A second search, on another potential, repeated 20 of 20 defects' barriers, and VASP's single points differed on 13 by under 1% on average (0.04 eV at most). A search can still miss a lower form or route. ", "about": "As this defect travels it carries 1 Al atom the other way. A migration barrier is the highest saddle of the lowest route found on which the defect advances without end, over the lowest form that has the same atoms, which needn't lie on that route. How much it carries depends on its number too, so the activation energy adds its formation energy, with atoms taken from or given to the bulk. That is an effective energy at 300 °C, with the chemical potentials that the bulk's single defects set at the exact composition. Rates are from classical harmonic transition-state theory, with the forms in equilibrium with each other, and are poor for barriers under about 0.15 eV. All methods use r²SCAN's vibrations of all the free atoms, in which any mode under 1.0 THz counts as that, but for a saddle's unstable one. Diffusion is that of a walk on the listed hops. A hop with no prefactor of its own takes that of r²SCAN's limiting one, and a form with no vibrations of its own takes the entropy of r²SCAN's lowest. The walk's count of parallel paths can be threefold off. The temperatures stand for a working chip, an accelerated test and the hottest step in making its wiring, at zero pressure. The current's force isn't calculated here. Lengths are in Å, volumes in Å³, charges in e and moments in μB. Bader charges are rough, and are left out where the program found their basins unstable.", "search": {"about": "The potential tried hops of near atoms of either element into an empty site, and of two in a chain where one alone fell back. The defect had to stay within about 5 Å across, with at most three further misplaced atoms or empty sites. It sought no saddle over 7 eV. r²SCAN screened the likely hops by single points, and refined the lowest routes by climbing-image elastic bands.", "on the potential": {"forms": 14, "elastic bands": 18}, "in r²SCAN": {"single points": 7, "relaxations": 3, "elastic bands": 2}}, "effective formation energy of its lowest form, eV": {"r²SCAN": 2.38, "PBEsol": 2.37, "RPBE": 2.11, "spread": "0.26 eV, or 11% of their mean size"}, "supercell": [[-11.474, 0.0, 0.0], [0.0, 11.474, 0.0], [5.737, -5.737, -12.8422]], "perfect crystal, in r²SCAN": {"Al": {"mean Bader charge": -0.3, "mean Bader volume": 16.83}, "Ti": {"mean Bader charge": 0.89, "mean Bader volume": 12.22}}, "forms, with energies over each method's lowest": [{"form": 1, "energy, eV": {"r²SCAN": 0.0, "PBEsol": 0.0, "RPBE": 0.0}, "in r²SCAN": {"parts": [{"part": "Al vacancy", "site's multiplicity and symmetry": "2, 4/mmm", "neighbours": {"Ti": "4 at 2.73", "Al": "8 at 2.84"}, "neighbours in the perfect cell": {"Ti": "4 at 2.70", "Al": "8 at 2.87"}, "neighbours' mean Bader charges": {"Ti": 0.93, "Al": -0.33}}], "structure": {"elements, in order": "Al80Ti27", "positions": [[-3.8244, -1.9229, -6.3939], [-1.9226, 7.6488, -6.3943], [-0.0286, 7.649, -4.2811], [0.0026, -1.913, -6.4203], [1.9125, 7.6493, -6.423], [-7.6205, 7.6498, -4.281], [-7.652, -1.9127, -6.4204], [-5.7262, 7.6492, -6.3942], [-5.7353, 9.5598, -0.0198], [-5.7364, 0.0029, -2.141], [-3.8248, 9.5516, -2.1663], [-3.8242, -0.0285, -4.2803], [-3.8246, 1.9123, -6.4227], [-1.9126, 0.0027, -6.4202], [-1.9141, 9.5595, -0.019], [-1.9125, 0.0027, -2.1408], [0.0028, 9.5611, -2.1408], [0.0085, 0.0086, -4.2806], [0.0016, 1.9125, -6.424], [1.912, 0.0015, -6.424], [-9.5617, 9.5622, -0.001], [-9.5619, 0.0018, -2.1375], [-7.6521, 9.5615, -2.1409], [-7.6581, 0.0085, -4.281], [-7.6512, 1.9122, -6.4241], [-5.7363, 0.0027, -6.4202], [-1.9144, 5.7387, -8.5423], [-1.9126, -3.8249, -10.6937], [-0.0009, 5.7361, -10.7019], [-5.7375, 1.9123, -0.001], [-5.7366, 3.8218, -2.1413], [-3.8245, 1.9126, -2.1388], [-3.8249, 3.8534, -4.2808], [-3.8249, 5.7475, -6.3943], [-1.9129, 3.8221, -6.4205], [1.9123, 5.7363, -8.5606], [1.9123, -3.8247, -10.7019], [3.8254, 5.7361, -10.702], [-1.9118, 1.9124, -0.0012], [-1.9128, 3.8222, -2.1412], [0.0016, 1.9127, -2.1376], [0.0088, 3.8169, -4.2811], [0.0027, 5.7375, -6.4205], [1.9124, 3.8231, -6.4242], [-5.7354, 5.7387, -8.5418], [-5.7371, -3.8247, -10.6936], [-3.825, 5.737, -10.6935], [-9.5619, 1.9123, 0.0107], [-9.5615, 3.823, -2.1375], [-7.6511, 1.9122, -2.1375], [-7.6577, 3.816, -4.2808], [-7.652, 5.7376, -6.4207], [-5.7365, 3.8217, -6.4206], [-1.9143, -1.9144, -8.5421], [-1.9117, -0.0011, -10.7016], [-0.001, -1.9118, -10.7019], [-5.7355, 5.7386, -0.0191], [-5.7268, 7.6494, -2.1669], [-3.8248, 5.7474, -2.1671], [1.9122, -1.9119, -8.5604], [1.912, -0.0001, -10.7098], [3.8253, -1.9115, -10.7019], [-1.9142, 5.7389, -0.0196], [-1.9227, 7.6495, -2.167], [0.0028, 5.7376, -2.141], [-5.7352, -1.9142, -8.5422], [-5.7378, -0.001, -10.7018], [-3.8247, -1.9127, -10.6936], [-9.5615, 5.7364, -0.001], [-9.5614, 7.6494, -2.1387], [-7.652, 5.7374, -2.1412], [-1.912, 1.9122, -8.5601], [-1.9117, 3.8255, -10.7019], [-0.0003, 1.9123, -10.7098], [1.9121, 1.9121, -8.5726], [1.9121, 3.8244, -10.7101], [3.8244, 1.9121, -10.7098], [-5.7376, 1.9121, -8.5604], [-5.7379, 3.8253, -10.7018], [-3.8246, 1.9122, -10.7016], [-3.8249, -3.8248, -8.551], [-0.0013, -3.8249, -8.5594], [3.8258, -3.8247, -8.5595], [-5.7521, -1.8965, -4.2802], [-3.8247, -0.0015, -8.5591], [-1.8963, -1.8968, -4.2803], [0.002, 0.002, -8.5637], [1.9123, -1.9215, -4.2807], [3.8223, 0.002, -8.5639], [-7.6518, 0.0024, 0.0026], [-5.7278, 1.9122, -4.2809], [-3.8249, 3.8257, -8.5595], [-3.8246, -0.0012, -0.0022], [-1.921, 1.9128, -4.2808], [0.0021, 3.8224, -8.5641], [0.0021, 0.0022, 0.0026], [1.9121, 1.9125, -4.2808], [3.8223, 3.8221, -8.5641], [-7.6517, 3.8221, 0.0024], [-5.7528, 5.7217, -4.281], [-3.8248, 3.826, -0.0024], [-1.897, 5.7215, -4.2806], [0.0023, 3.8226, 0.0025], [1.9128, 5.7464, -4.2807], [-7.6481, 7.6492, -0.0019], [-3.825, 7.649, -0.0096], [-0.001, 7.6491, -0.0018]]}}}, {"form": 2, "energy, eV": {"r²SCAN": 0.05, "PBEsol": 0.01, "RPBE": 0.06}, "in r²SCAN": {"parts": ["Ti vacancy", {"part": "Ti on Al's site", "site's multiplicity and symmetry": "2, 4/mmm", "moment": 0.45}], "the parts' distances from each other, from an antisite's lattice site": [2.7], "its vibrations' entropy over form 1's, with thermal expansion, in k": 0.6, "its share of these defects at 300 °C": 0.73}}, {"form": 3, "energy, eV": {"r²SCAN": 0.27, "PBEsol": 0.22, "RPBE": 0.26}, "in r²SCAN": {"parts": [{"part": "Al vacancy", "site's multiplicity and symmetry": "4, -4m2"}]}}], "hops, with energies likewise": [{"hop": 1, "from form": 3, "to form": 3, "moves": ["Al goes 2.59 Å along about ⟨1-10⟩, from Al's site to Al's site"], "saddle, eV": {"r²SCAN": 0.93, "PBEsol": 0.75, "RPBE": 0.79}, "r²SCAN Vineyard prefactor from form 1, THz": 20.0}, {"hop": 2, "from form": 1, "to form": 3, "moves": ["Al goes 2.8 Å along about ⟨02-1⟩, from Al's site to Al's site"], "saddle, eV": {"r²SCAN": 1.34, "PBEsol": 1.17, "RPBE": 1.14}, "r²SCAN Vineyard prefactor from form 1, THz": 12.0}], "directions": {"in the basal plane": {"the hops in one period of r²SCAN's route, each in some orientation and sense": [1, 1], "limiting hop": {"r²SCAN": 1, "PBEsol": 1, "RPBE": 1}, "migration barrier, eV": {"r²SCAN": 0.93, "PBEsol": 0.75, "RPBE": 0.79, "spread": "0.18 eV, or 22% of their mean size"}, "form 1 isn't on this route, whose barrier from its own lowest form is, in eV": {"r²SCAN": 0.66, "PBEsol": 0.53, "RPBE": 0.52}, "activation energy, with its formation, eV": {"r²SCAN": 3.31, "PBEsol": 3.12, "RPBE": 2.9, "spread": "0.41 eV, or 13% of their mean size"}, "r²SCAN migration volume": 0.6, "rates": {"r²SCAN unstable mode, i THz": 3.3, "r²SCAN Vineyard prefactor from form 1, in the fixed cell, THz": 20.0, "prefactor with thermal expansion, as used, THz": 24.0, "log10 of the passages over one such saddle each way, per second, over the number of defects in the lowest form": {"100 °C": {"r²SCAN": 0.8, "PBEsol": 3.3, "RPBE": 2.8, "spread": 2.5}, "300 °C": {"r²SCAN": 5.2, "PBEsol": 6.8, "RPBE": 6.5, "spread": 1.6}, "400 °C": {"r²SCAN": 6.4, "PBEsol": 7.8, "RPBE": 7.5, "spread": 1.4}}}, "log10 of the defect's own diffusion coefficient at 300 °C, in cm²/s": {"r²SCAN": -10.2, "PBEsol": -8.9, "RPBE": -8.8}, "limiting saddle, in r²SCAN": {"moving atoms": [{"element": "Al", "off the straight line": 0.0, "neighbours": {"Ti": "2 at 2.63", "Al": "2 at 2.63, 4 at 2.92"}, "Bader charge": -0.25, "Bader volume": 19.4}], "structure": {"elements, in order": "Al80Ti27", "positions": [[-3.8178, 7.6562, -4.1552], [-2.8686, 8.6053, -6.4208], [-0.0213, 7.6511, -4.3087], [-0.0864, -1.9791, -6.4174], [1.8941, 7.6559, -6.4252], [-7.6478, 7.6501, -4.2882], [-7.6311, -1.9188, -6.417], [-5.6506, 7.7159, -6.4248], [-5.7392, 9.5621, 0.0123], [-5.7431, -0.0038, -2.1432], [-3.825, 9.5719, -2.1156], [-3.8228, -0.0212, -4.3087], [-3.8181, 1.8942, -6.4252], [-1.9791, -0.0865, -6.4173], [-1.9115, 9.5624, 0.0113], [-1.9063, 0.0097, -2.1253], [0.0097, 9.5677, -2.1253], [0.0051, 0.0051, -4.3001], [-0.0249, 1.8916, -6.419], [1.8916, -0.0249, -6.4191], [-9.561, 9.561, -0.0001], [-9.5606, 0.004, -2.144], [-7.6581, 9.5624, -2.1335], [-7.6489, -0.0034, -4.2956], [-7.6319, 1.8949, -6.4211], [-5.6824, -0.0545, -6.4211], [-1.9141, 5.7583, -8.5335], [-1.912, -3.8348, -10.7266], [0.0061, 5.7408, -10.699], [-5.7348, 1.9119, -0.0124], [-5.7392, 3.8246, -2.1457], [-3.8273, 1.9075, -2.1454], [-3.8239, 3.8261, -4.2883], [-3.7579, 5.8234, -6.4248], [-1.9188, 3.8429, -6.4171], [1.912, 5.7405, -8.5468], [1.9211, -3.8254, -10.7088], [3.8237, 5.733, -10.6982], [-1.9129, 1.913, 0.0], [-1.9116, 3.8159, -2.1335], [0.0039, 1.9134, -2.1441], [-0.0035, 3.825, -4.2956], [-0.0546, 5.7917, -6.4211], [1.8949, 3.8421, -6.4211], [-5.7421, 5.7319, -8.5421], [-5.7467, -3.8306, -10.7169], [-3.8307, 5.7273, -10.717], [-9.5625, 1.9116, -0.0113], [-9.5605, 3.8252, -2.15], [-7.6488, 1.9135, -2.15], [-7.6456, 3.8285, -4.3046], [-7.6286, 5.7619, -6.4232], [-5.7121, 3.8454, -6.4232], [-1.9193, -1.9194, -8.6866], [-1.9156, 0.0093, -10.7172], [0.0093, -1.9156, -10.7172], [-5.737, 5.737, 0.0001], [-5.7463, 7.6526, -2.125], [-3.8214, 5.7277, -2.125], [1.9108, -1.9131, -8.5541], [1.9124, 0.0022, -10.6966], [3.8296, -1.9096, -10.6968], [-1.9118, 5.7348, 0.0122], [-1.9021, 7.649, -2.1157], [-0.0038, 5.7308, -2.1433], [-5.7157, -1.9141, -8.5333], [-5.7332, 0.0061, -10.6989], [-3.8349, -1.912, -10.7265], [-9.5622, 5.7392, -0.0122], [-9.5666, 7.6466, -2.1454], [-7.6494, 5.7347, -2.1456], [-1.9131, 1.9108, -8.554], [-1.9097, 3.8296, -10.6968], [0.0022, 1.9124, -10.6966], [1.9085, 1.9086, -8.5376], [1.9117, 3.8235, -10.6922], [3.8235, 1.9118, -10.6922], [-5.7335, 1.912, -8.5467], [-5.741, 3.8237, -10.6982], [-3.8254, 1.9211, -10.7087], [-3.8505, -3.8505, -8.6489], [0.0054, -3.8181, -8.5776], [3.8314, -3.8192, -8.5629], [-5.7423, -1.9189, -4.2647], [-3.818, 0.0054, -8.5775], [-1.8865, -1.8864, -4.1932], [-0.0088, -0.0088, -8.5623], [1.9056, -1.9177, -4.2793], [3.8279, -0.0038, -8.5588], [-7.6469, 0.0009, -0.0037], [-5.7332, 1.9091, -4.2834], [-3.8193, 3.8314, -8.5629], [-3.8271, -0.0009, 0.0036], [-1.9177, 1.9056, -4.2794], [-0.0038, 3.8279, -8.5588], [0.0, 0.0, -0.0001], [1.9131, 1.9131, -4.2858], [3.8239, 3.8239, -8.5563], [-7.6476, 3.8265, -0.012], [-5.7283, 5.7456, -4.2798], [-3.8253, 3.8253, 0.0], [-1.9189, 5.7316, -4.2647], [0.0009, 3.8271, -0.0037], [1.9091, 5.7408, -4.2834], [-7.6487, 7.6487, 0.0], [-3.8264, 7.6476, 0.0119], [-0.0009, 7.6469, 0.0036]]}}}, "along c": {"the hops in one period of r²SCAN's route, each in some orientation and sense": [2, 2], "limiting hop": {"r²SCAN": 2, "PBEsol": 2, "RPBE": 2}, "migration barrier, eV": {"r²SCAN": 1.34, "PBEsol": 1.17, "RPBE": 1.14, "spread": "0.19 eV, or 16% of their mean size"}, "activation energy, with its formation, eV": {"r²SCAN": 3.71, "PBEsol": 3.54, "RPBE": 3.26, "spread": "0.46 eV, or 13% of their mean size"}, "r²SCAN migration volume": 3.2, "rates": {"r²SCAN unstable mode, i THz": 4.8, "r²SCAN Vineyard prefactor from form 1, in the fixed cell, THz": 12.0, "prefactor with thermal expansion, as used, THz": 30.0, "log10 of the passages over one such saddle each way, per second, over the number of defects in the lowest form": {"100 °C": {"r²SCAN": -4.6, "PBEsol": -2.4, "RPBE": -1.9, "spread": 2.7}, "300 °C": {"r²SCAN": 1.7, "PBEsol": 3.2, "RPBE": 3.4, "spread": 1.7}, "400 °C": {"r²SCAN": 3.5, "PBEsol": 4.7, "RPBE": 4.9, "spread": 1.4}}}, "log10 of the defect's own diffusion coefficient at 300 °C, in cm²/s": {"r²SCAN": -13.3, "PBEsol": -12.1, "RPBE": -11.5}, "limiting saddle, in r²SCAN": {"moving atoms": [{"element": "Al", "off the straight line": 0.21, "neighbours": {"Al": "2 at 2.47, 1 at 2.81", "Ti": "2 at 2.63"}}], "structure": {"elements, in order": "Al80Ti27", "positions": [[-3.8247, -3.0438, -5.4698], [-1.7228, 7.623, -6.4832], [0.0193, 7.6394, -4.2557], [0.036, -1.8738, -6.4139], [1.9123, 7.6457, -6.4199], [-7.6687, 7.6394, -4.2557], [-7.6854, -1.8739, -6.414], [-5.9266, 7.623, -6.4832], [-5.7351, 9.563, -0.0166], [-5.7311, -0.0016, -2.1361], [-3.8247, 9.5429, -2.1722], [-3.8247, -0.0868, -4.3295], [-3.8247, 1.8911, -6.4224], [-1.9652, -0.0665, -6.4104], [-1.9143, 9.5629, -0.0166], [-1.9183, -0.0016, -2.1361], [0.0234, 9.5701, -2.1198], [0.0207, 0.0341, -4.2732], [-0.0382, 1.8957, -6.4181], [1.9123, 0.0381, -6.4233], [-9.5617, 9.5679, 0.008], [-9.5617, 0.0228, -2.1284], [-7.6728, 9.5701, -2.1198], [-7.67, 0.0341, -4.2731], [-7.6112, 1.8957, -6.4181], [-5.6842, -0.0665, -6.4104], [-1.8969, 5.7317, -8.5724], [-1.9112, -3.8198, -10.6916], [0.0046, 5.7368, -10.709], [-5.7353, 1.9191, -0.0023], [-5.7263, 3.8346, -2.1426], [-3.8247, 1.9084, -2.1453], [-3.8247, 3.8629, -4.2829], [-3.8247, 5.7801, -6.4137], [-1.9211, 3.8338, -6.4177], [1.9123, 5.7271, -8.5725], [1.9123, -3.816, -10.7087], [3.82, 5.7368, -10.7089], [-1.914, 1.9191, -0.0023], [-1.923, 3.8346, -2.1426], [-0.007, 1.9231, -2.1322], [-0.0157, 3.8228, -4.2744], [0.038, 5.6947, -6.417], [1.9123, 3.7792, -6.4205], [-5.7524, 5.7317, -8.5723], [-5.7382, -3.8198, -10.6916], [-3.8247, 5.7396, -10.6965], [-9.5617, 1.9213, 0.013], [-9.5617, 3.8273, -2.1343], [-7.6424, 1.9231, -2.1322], [-7.6337, 3.8228, -4.2744], [-7.6874, 5.6948, -6.417], [-5.7283, 3.8338, -6.4177], [-1.9341, -1.9163, -8.5055], [-1.9182, 0.0018, -10.6944], [-0.0063, -1.9044, -10.6978], [-5.7355, 5.744, -0.0144], [-5.7375, 7.6614, -2.1612], [-3.8247, 5.767, -2.1627], [1.9123, -1.8957, -8.5643], [1.9123, 0.0022, -10.71], [3.8309, -1.9044, -10.6978], [-1.9139, 5.744, -0.0145], [-1.9118, 7.6614, -2.1612], [-0.0016, 5.7373, -2.1366], [-5.7153, -1.9163, -8.5056], [-5.7312, 0.0018, -10.6945], [-3.8247, -1.915, -10.6811], [-9.5617, 5.7351, 0.0053], [-9.5617, 7.6415, -2.1233], [-7.6477, 5.7373, -2.1365], [-1.9142, 1.9162, -8.5525], [-1.9074, 3.8269, -10.7025], [-0.0008, 1.913, -10.707], [1.9123, 1.9082, -8.5704], [1.9123, 3.8221, -10.7106], [3.8254, 1.913, -10.707], [-5.7351, 1.9162, -8.5524], [-5.742, 3.8269, -10.7024], [-3.8247, 1.9249, -10.7066], [-3.8247, -3.8446, -8.5262], [0.0201, -3.8194, -8.574], [3.8045, -3.8194, -8.574], [-5.8445, -1.892, -4.2464], [-3.8247, 0.0219, -8.5761], [-1.8049, -1.892, -4.2464], [-0.0057, 0.0052, -8.5614], [1.9123, -1.9016, -4.2716], [3.8304, 0.0052, -8.5614], [-7.6505, 0.0097, 0.0072], [-5.7137, 1.9035, -4.2769], [-3.8247, 3.8372, -8.555], [-3.8247, 0.0048, 0.0024], [-1.9356, 1.9035, -4.2769], [0.0049, 3.8162, -8.563], [0.0011, 0.0097, 0.0072], [1.9123, 1.9346, -4.2732], [3.8198, 3.8162, -8.563], [-7.6492, 3.8277, 0.0048], [-5.7296, 5.7751, -4.2927], [-3.8247, 3.8333, -0.0039], [-1.9198, 5.7751, -4.2927], [-0.0002, 3.8277, 0.0048], [1.9123, 5.7202, -4.2752], [-7.6515, 7.6494, 0.0055], [-3.8247, 7.655, -0.0155], [0.0022, 7.6495, 0.0055]]}}}}, "for reference, copper's vacancy, calculated alike": {"migration barrier, eV": {"r²SCAN": 0.81, "PBEsol": 0.82, "RPBE": 0.69}, "activation energy, with its formation, eV": {"r²SCAN": 1.96, "PBEsol": 2.07, "RPBE": 1.68}}, "run_times": ["r²SCAN relaxation of the crystal, and its stresses in each functional, in our DFT code (4 atoms): 47 s on 16 vCPUs (AMD EPYC).", "r²SCAN relaxation in our DFT code, 2 runs (107 to 108 atoms): 7 to 58 s each on 16 vCPUs (AMD EPYC).", "r²SCAN single point, with a search for lower electronic states, in our DFT code (108 atoms): 166 s on 16 vCPUs (AMD EPYC).", "PBEsol single point, with a search for lower electronic states, in our DFT code, 6 runs (107 to 108 atoms): 12 to 26 s each on one H200.", "RPBE single point, with a search for lower electronic states, in our DFT code, 6 runs (107 to 108 atoms): 12 to 27 s each on one H200.", "r²SCAN vibrations in our DFT code, 4 runs (107 to 108 atoms): 11 to 143 s each on one H200.", "search for forms and paths on a learned potential (107 atoms): 302 s on 16 vCPUs (Intel Xeon).", "r²SCAN single points on proposed structures in our DFT code, 2 runs (107 atoms): 32 to 184 s each on 16 vCPUs (AMD EPYC).", "r²SCAN relaxation in our DFT code, 2 runs (107 atoms): 9 to 10 s each on one H200.", "r²SCAN climbing-image elastic band in our DFT code, 2 runs (107 atoms): 200 to 241 s each on 16 vCPUs (AMD EPYC).", "r²SCAN single point, with a search for lower electronic states, in our DFT code, 5 runs (107 atoms): 19 to 26 s each on one H200.", "r²SCAN vibrations in our DFT code (107 atoms): 249 s on one H100."]}